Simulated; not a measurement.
{"formula": "YRu2Sb2", "space_group": "I4/mmm", "property": "orbital make-up of the electronic states", "method": {"name": "r²SCAN, with Löwdin's projections of the states", "program": "our DFT code", "known_error": "In our tests on 61 crystals, our DFT code and VASP agreed within 0.05 eV on a centre and 1 point on a share nine times in ten, but another choice of orbitals often changes a share by 10 to 60% of itself, and typically moves a centre by 0.1 eV, or by 0.3 for an early metal's d and 0.7 for a metal's p."}, "notes": ["Our DFT code projects the states on free atoms' orbitals, made orthogonal by Löwdin's method, and our own script averages over energy, so counts and shares are approximate.", "A shell's centre is the mean energy of the middle 80% of its filled states, over all its element's atoms, and its marks are the means around their 10% and 90% points. Its count includes its share of the bonds, so a formally empty shell has one too.", "Energies are from the Fermi level, and states are counted down to −12 eV, or −17 for Y 4d, Sb 5s and Sb 5p. A shell may have gaps between its marks, so its centre is a mean and needn't be a level. Weight in a distant band can pull a mark far out, and the centre too.", "Densities of states are of both spins, and are converged to about 5%, except beside narrow peaks and in dips. Those at the Fermi level are averaged over about 0.1 eV, so beside a steep edge they take in its tail.", "The rest of the states lies in shells that aren't named, such as most elements' outer s, or in no orbital, as between the atoms. Most metals' empty p shells aren't projected on, so their neighbours' counts and shares take in part of that weight.", "The d shell of Y is wide enough to take in part of the neighbours' states, so its weight in the filled states and at the Fermi level can be too high.", "These states are calculated without spin–orbit coupling, which would split Sb 5p."], "structure": {"cell": {"a": 4.389, "c": 10.887}, "sites": [["Y", "2a", 0, 0, 0], ["Ru", "4d", 0, 0.5, 0.25], ["Sb", "4e", 0, 0, 0.3702]], "relaxed_in": "r²SCAN", "starting_structure": "a guess, made by putting other elements into a known structure and scaling its cell"}, "values": {"filled_shells": {"Y 4d": {"electrons_per_atom": 2.0, "centre_eV": -2.57, "lower_mark_eV": -7.7, "upper_mark_eV": -0.4}, "Ru 4d": {"electrons_per_atom": 7.7, "centre_eV": -2.47, "lower_mark_eV": -4.9, "upper_mark_eV": -0.9}, "Sb 5s": {"electrons_per_atom": 1.4, "centre_eV": -10.8, "lower_mark_eV": -12.0, "upper_mark_eV": -6.9}, "Sb 5p": {"electrons_per_atom": 3.3, "centre_eV": -4.51, "lower_mark_eV": -6.4, "upper_mark_eV": -2.3}}, "states_at_the_fermi_level_per_eV_per_atom": 0.44, "mean_states_per_eV_per_atom_in_ranges_from_the_fermi_level": {"−1.5 to 0 eV": 0.7, "−0.3 to 0 eV": 0.39, "0 to 0.3 eV": 0.4, "0 to 1.5 eV": 0.59}, "shares_at_the_fermi_level_percent": {"Ru 4d": 48, "Y 4d": 27, "Sb 5p": 13, "Sb 5s": 2, "the rest": 9}, "states_at_the_fermi_level_per_eV_per_atom_of_its_element": {"Y 4d": 0.6, "Ru 4d": 0.53, "Sb 5s": 0.022, "Sb 5p": 0.14}}, "ground_state": {"method": "r²SCAN", "program": "our DFT code", "energy_above_hull_meV_per_atom": 180, "magnetic_order": "none"}, "notes_on_the_results": {"notes": ["Within 1.5 eV of the Fermi level the density of states, per eV and atom and averaged over about 0.1 eV, is highest (1.32) at the lower end of that range. Within 1.5 eV of the Fermi level it is lowest (0.37) at +1.35 eV."]}, "run_times": {"this_property": ["Our DFT code, r²SCAN single point with density of states (5 atoms, 9×9×9 k-mesh, 16×16×16 k-mesh for the density of states): 26 s on 4 vCPUs (AMD EPYC)."]}}